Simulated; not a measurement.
{"material": "Fm-3m ThN(100) on Fd-3m MgSc₂S₄(110)", "family": "metals on semiconductors and insulators", "design": {"substrate": "MgSc2S4", "film": "ThN", "fit": 1}, "method": "One abrupt interface between two stoichiometric slabs in vacuum, at 0 K, with the film strained to the substrate. Indices are on the axes of each space group's standard setting. Each crystal was relaxed beforehand in r²SCAN+rVV10 in VASP. The learned potential PET-MAD ranked its faces and endings, and with D3 chose the arrangement, and but for magnetic metals and some other magnets set the film's thinning and inner displacements and each slab's far face, which DFT holds as they are. r²SCAN+rVV10 in our DFT code (PAW, 480 eV, dipole correction) relaxed up to 6 Å on each side of the interface, and the same atoms of each slab alone, for up to three pairs of endings. The values are those of the pair with the highest work of separation less the cost of its two cuts, which is the potential's. That pair's bare substrate is then looked up in a table, made once beforehand, of the slabs that this library's calculations relaxed for the same cut of that face. The lowest in the same cell and on the same k-mesh is taken, unless one on another mesh, or in a smaller cell that tiles this one, is clearly lower. Any with more paired anions is passed over. The table's slab is run as it stands, in this cell and on this k-mesh, and here it's 0.10 J/m² lower than the search's own. So the work of separation, the substrate's bare levels and the dipole are that slab's. The bare film is the search's own, and may not be its lowest. The field that carries the joined cell's band edges to the interface is still fitted with the search's own slab. Band edges are those of the unstrained bulk crystals in HSE06, plus any spin–orbit shift, lined up by the atoms' potentials in each slab's middle, and followed to the interface along any field there.", "check_against_measurements": {"summary": "The barriers were compared with published measurements on 249 pairs, whatever face was measured and with a pair's two barriers related by its measured gap, and were 0.45 eV off for electrons and 0.53 for holes (root mean square), with the largest misses on wide gaps. Their differences between two substrates under one metal beat predicting none, though for electrons only narrowly without the gaps of over 5 eV, but those between two metals on one substrate didn't: they were 0.44 eV off against 0.38, though 70% of those measured at 0.2 eV or more had the right sign. The works were compared with those of 62 pairs, mostly from liquid drops on ceramics or glass and then raised by 28% (the median by which the solid metals' calculated surface energies exceed their liquids' measured surface tensions), and were 0.76 J/m² too high on average, most of all on nitrides, SiC and diamond, and their differences were worse than predicting none (1.04 against 0.54 J/m²). The dipole is unchecked. Where two metals' barriers were calculated to differ by 0.65 eV or more, the measured difference was typically a third of that, so a ranking of metals is the calculation's, and may not hold in real contacts. The 25 electron barriers that were calculated at 0.6 eV or less, with 1.5 eV or more for holes, were 0.5 eV too low on average. About a fifth of the library was added after this comparison: most of its magnets, ordered alloys and semimetals, every crystal of over 24 atoms, and those with Pr, Nd or a noble gas. Eleven electron barriers with those metals, seven of them Cr's, were then 0.77 eV off, or 0.43 without Cr on BN, which was 2.2 eV too low. Three more were stopped unfinished.", "properties": {"electron barrier": {"bar": "missed, with an error in a change of substrate of 0.63 eV, against a bar of 0.40 and 1.31 for predicting no change", "least_change_taken_as_resolved": "0.65 eV"}, "hole barrier": {"bar": "missed, with an error in a change of substrate of 0.80 eV, against a bar of 0.40 and 1.71 for predicting no change", "least_change_taken_as_resolved": "0.8 eV"}}, "failed": {"a barrier's change between two metals on one substrate": "an error of 0.44 eV, against a bar of 0.40 and 0.38 for predicting no change", "work of separation": "an error in a change of 1.04 J/m², against a bar of 0.45 and 0.54 for predicting no change"}}, "known_limit": "Against measurements of liquid metals on crystals with a gap, this method's works of separation did worse than predicting no change. They are those of ideal, clean faces, and can be many times the measured ones, above all on diamond, SiC and nitrides. Our DFT code often warns that a k-mesh, which is shifted off Γ, lacks the crystal's symmetry. For 107 bulk crystals with that warning, the HSE06 gaps were within 0.1 eV of VASP's. Its effect on the slabs is untested.", "warnings": ["Nothing tests how far the two crystals would react in time, or whether this interface could be grown. Other faces, endings or oxygen contents can give very different values."], "caution": "Some of these results are doubtful; see the notes after them.", "substrate": {"formula": "MgSc2S4", "space_group": "Fd-3m", "lattice_lengths_A": [10.634, 10.634, 10.634], "face": "(110)", "cells_in_the_ending": 1, "outer_planes_before_relaxing": "ScS₂, Mg₂Sc₂S₄ at 2.0 Å (the cut goes through a plane of Sc₂S₄, and leaves it partly filled, with ScS₂)", "on_the_relaxed_bare_face": "each element's outermost atom lies at a depth of 0.0 Å for S, 0.4 Å for Sc and 1.5 Å for Mg", "hse06_gap_eV": 2.61, "r2scan_rvv10_gap_without_spin_orbit_coupling_eV": 1.96, "spin_orbit_coupling_included": false, "bare_ionisation_energy_eV": 6.52, "bare_electron_affinity_eV": 3.91}, "film": {"formula": "ThN", "space_group": "Fm-3m", "lattice_lengths_A": [5.16, 5.16, 5.16], "face": "(100)", "cells_in_the_ending": 1, "outer_planes_before_relaxing": "ThN, ThN at 2.6 Å", "on_the_relaxed_bare_face": "each element's outermost atom lies at a depth of 0.0 Å for Th and 0.0 Å for N", "note": "The lattice lengths are the unstrained crystal's, and the bare levels the strained film's.", "bare_work_function_eV": 2.51}, "fit": "6 cells of ThN(100) on 1 of MgSc₂S₄(110), with [011] along [1-10], in 80.0 Å² and 130 atoms; the film is strained by +3.0% and −2.9% in the plane and +0.1% along its normal", "values": {"electron_barrier_eV": 0.03, "hole_barrier_eV": 2.58, "work_of_separation_J_per_m2": 1.2, "shortest_distance_across_A": 2.17, "interface_dipole_eV": -1.43}, "standard_errors": {"electron_barrier_eV": 0.2, "hole_barrier_eV": 0.2, "interface_dipole_eV": 0.2}, "definitions": {"electron_barrier_eV": "The substrate's conduction edge less the Fermi level.", "hole_barrier_eV": "The Fermi level less the substrate's valence edge.", "work_of_separation_J_per_m2": "The energy to part the interface into two relaxed slabs, with the film still strained.", "shortest_distance_across_A": "The shortest distance between an atom of the substrate and one of the film.", "interface_dipole_eV": "How far joining raises the film's levels against the substrate's, from where a common vacuum level puts them.", "standard_errors": "Rough allowances for tied endings, a field in a slab, charge in r²SCAN's bands or a semimetal's gap on the k-mesh. They aren't statistical, and leave out the method's own error."}, "search": ["the learned potential PET-MAD, with D3's dispersion, relaxed 32 placings, and has a work of separation of 1.29 J/m² for this one, against its own bare slabs", "MgSc₂S₄ ends, before relaxing and in one cell of its face, in ScS₂, Mg₂Sc₂S₄ at 2.0 Å (the cut goes through a plane of Sc₂S₄, and leaves it partly filled, with ScS₂)", "ThN ends, before relaxing and in one cell of its face, in ThN, ThN at 2.6 Å"], "other_endings": [], "bonding": "shortest distance across 2.17 Å (N–Sc, the film's atom first); contacts within 1.17 times their covalent radii and 0.7 Å of both atoms' shortest: N–Sc 1.3 per nm² at 2.17 Å, Th–S 7.5 per nm² at 2.95–3.31 Å", "structure": {"cell_A": [[7.52, 0.0, 0.0], [0.0, 10.634, 0.0], [0.0, 0.0, 44.8]], "symbols": "S Sc S Mg Mg Sc Sc S S S S S S Sc Sc S S Mg Mg Sc Sc S S S S S S Sc Sc S S Mg Mg Sc Sc S S S S S S Sc Sc S S Mg Mg Sc Sc S S S S S S Sc Sc S S Mg Mg Sc Sc S S S S S Sc S Th N Th N Th N Th N Th N Th N Th N Th N Th N Th N Th N Th N Th N Th N Th N Th N Th N Th N Th N Th N Th N Th N Th N Th N Th N Th N Th N Th N Th N Th N", "substrate_atoms": 70, "positions_from_the_learned_potential_A": [[3.78, 6.37, 6.98], [3.76, 4.11, 7.5], [3.76, 1.55, 7.31], [3.76, 7.93, 8.81], [7.52, 5.18, 9.38], [2.06, 1.17, 9.16], [5.46, 1.18, 9.16], [5.6, 3.83, 9.12], [5.71, 9.4, 9.06], [1.92, 3.83, 9.11], [1.8, 9.39, 9.05], [3.76, 1.48, 10.93], [0.0, 1.29, 10.71], [0.0, 9.35, 10.82], [3.76, 4.07, 11.01], [3.76, 6.58, 11.03], [7.52, 6.78, 11.07], [0.0, 2.66, 12.82], [3.76, 0.0, 12.82], [5.64, 6.65, 12.82], [1.88, 6.65, 12.82], [1.77, 9.23, 12.82], [1.99, 4.07, 12.82], [5.75, 9.23, 12.82], [5.53, 4.07, 12.82], [0.0, 6.72, 14.59], [3.76, 6.57, 14.59], [3.76, 3.99, 14.7], [0.0, 9.3, 14.7], [0.0, 1.25, 14.81], [3.76, 1.41, 14.81], [3.76, 7.98, 16.58], [0.0, 5.32, 16.58], [1.88, 1.33, 16.58], [5.64, 1.33, 16.58], [5.53, 3.91, 16.58], [5.75, 9.38, 16.58], [1.99, 3.91, 16.58], [1.77, 9.38, 16.58], [3.76, 1.41, 18.35], [0.0, 1.25, 18.35], [0.0, 9.3, 18.46], [3.76, 3.99, 18.46], [3.76, 6.57, 18.57], [0.0, 6.72, 18.57], [7.51, 2.55, 20.22], [3.77, 10.52, 20.19], [5.65, 6.74, 20.32], [1.87, 6.74, 20.32], [1.73, 9.27, 20.46], [1.88, 4.11, 20.48], [5.82, 9.27, 20.47], [5.62, 4.12, 20.44], [0.0, 6.8, 22.15], [3.76, 6.62, 22.06], [3.78, 4.09, 22.19], [0.03, 9.3, 22.47], [0.04, 1.29, 22.35], [3.78, 1.46, 22.09], [3.8, 8.25, 23.88], [0.08, 4.46, 22.55], [2.09, 1.33, 23.86], [5.51, 1.33, 23.83], [5.75, 3.86, 24.01], [5.84, 9.54, 24.45], [1.84, 3.86, 24.11], [1.77, 9.53, 24.45], [3.81, 1.56, 25.64], [3.84, 4.12, 25.54], [3.84, 6.54, 25.58], [1.93, 6.02, 37.82], [3.82, 4.25, 37.74], [3.81, 4.25, 35.31], [1.94, 6.02, 35.45], [1.93, 6.02, 32.8], [3.81, 4.25, 32.8], [3.81, 4.24, 30.26], [1.93, 6.04, 30.16], [1.9, 6.01, 27.72], [3.8, 4.21, 27.71], [1.93, 2.47, 37.82], [3.82, 0.71, 37.74], [3.81, 0.7, 35.31], [1.94, 2.48, 35.45], [1.93, 2.48, 32.8], [3.81, 0.7, 32.8], [3.81, 0.69, 30.34], [1.93, 2.47, 30.19], [1.87, 2.47, 27.77], [3.82, 0.47, 28.08], [1.93, 9.56, 37.82], [3.82, 7.79, 37.74], [3.81, 7.79, 35.31], [1.94, 9.57, 35.45], [1.93, 9.56, 32.8], [3.81, 7.79, 32.8], [3.81, 7.79, 30.31], [1.89, 9.57, 30.15], [1.95, 9.57, 27.65], [3.8, 8.07, 28.02], [5.69, 6.02, 37.82], [0.06, 4.25, 37.74], [0.05, 4.25, 35.31], [5.69, 6.02, 35.45], [5.69, 6.02, 32.8], [0.05, 4.25, 32.8], [0.05, 4.25, 30.32], [5.7, 6.03, 30.17], [5.73, 6.01, 27.73], [0.07, 4.27, 27.85], [5.69, 2.47, 37.82], [0.06, 0.71, 37.74], [0.05, 0.7, 35.31], [5.69, 2.48, 35.45], [5.69, 2.48, 32.8], [0.05, 0.7, 32.8], [0.05, 0.69, 30.3], [5.7, 2.47, 30.2], [5.75, 2.46, 27.78], [0.05, 0.65, 27.82], [5.69, 9.56, 37.82], [0.06, 7.79, 37.74], [0.05, 7.79, 35.31], [5.69, 9.57, 35.45], [5.69, 9.56, 32.8], [0.05, 7.79, 32.8], [0.05, 7.8, 30.3], [5.73, 9.56, 30.15], [5.66, 9.57, 27.64], [0.07, 7.8, 27.84]], "relaxed_positions_A": [[3.78, 6.37, 6.98], [3.76, 4.11, 7.5], [3.76, 1.55, 7.31], [3.76, 7.93, 8.81], [7.52, 5.18, 9.38], [2.06, 1.17, 9.16], [5.46, 1.18, 9.16], [5.6, 3.83, 9.12], [5.71, 9.4, 9.06], [1.92, 3.83, 9.11], [1.8, 9.39, 9.05], [3.76, 1.48, 10.93], [0.0, 1.29, 10.71], [0.0, 9.35, 10.82], [3.76, 4.07, 11.01], [3.76, 6.58, 11.03], [7.52, 6.78, 11.07], [0.0, 2.66, 12.82], [3.76, 0.0, 12.82], [5.64, 6.65, 12.82], [1.88, 6.65, 12.82], [1.77, 9.23, 12.82], [1.99, 4.07, 12.82], [5.75, 9.23, 12.82], [5.53, 4.07, 12.82], [0.0, 6.72, 14.59], [3.76, 6.57, 14.59], [3.76, 3.99, 14.7], [0.0, 9.3, 14.7], [0.0, 1.25, 14.81], [3.76, 1.41, 14.81], [3.76, 7.98, 16.58], [0.0, 5.32, 16.58], [1.88, 1.33, 16.58], [5.64, 1.33, 16.58], [5.53, 3.91, 16.58], [5.75, 9.38, 16.58], [1.99, 3.91, 16.58], [1.77, 9.38, 16.58], [3.76, 1.41, 18.35], [0.0, 1.25, 18.35], [0.0, 9.3, 18.46], [3.76, 3.99, 18.46], [3.76, 6.57, 18.57], [0.0, 6.72, 18.57], [7.51, 2.55, 20.24], [3.77, 10.53, 20.22], [5.65, 6.74, 20.33], [1.88, 6.75, 20.32], [1.72, 9.28, 20.44], [1.87, 4.12, 20.44], [5.82, 9.28, 20.45], [5.63, 4.12, 20.39], [0.0, 6.82, 22.15], [3.76, 6.65, 22.05], [3.78, 4.09, 22.18], [0.03, 9.32, 22.48], [0.05, 1.31, 22.35], [3.79, 1.47, 22.1], [3.8, 8.28, 23.89], [0.09, 4.48, 22.56], [2.09, 1.34, 23.88], [5.51, 1.36, 23.84], [5.73, 3.91, 23.97], [5.83, 9.54, 24.43], [1.87, 3.89, 24.07], [1.76, 9.53, 24.43], [3.82, 1.62, 25.65], [3.84, 4.15, 25.54], [3.85, 6.57, 25.58], [1.93, 5.99, 37.96], [3.82, 4.22, 37.88], [3.81, 4.22, 35.45], [1.94, 5.99, 35.59], [1.93, 5.99, 32.95], [3.81, 4.22, 32.95], [3.81, 4.21, 30.35], [1.92, 6.01, 30.19], [1.92, 6.0, 27.78], [3.81, 4.23, 27.71], [1.93, 2.44, 37.96], [3.82, 0.68, 37.88], [3.81, 0.67, 35.45], [1.94, 2.45, 35.59], [1.93, 2.45, 32.95], [3.81, 0.67, 32.95], [3.81, 0.68, 30.46], [1.87, 2.44, 30.27], [1.93, 2.45, 27.84], [3.8, 0.43, 28.15], [1.93, 9.53, 37.96], [3.82, 7.77, 37.88], [3.81, 7.76, 35.45], [1.94, 9.54, 35.59], [1.93, 9.54, 32.95], [3.81, 7.76, 32.95], [3.81, 7.77, 30.44], [1.9, 9.53, 30.18], [1.96, 9.56, 27.72], [3.79, 8.02, 28.13], [5.69, 5.99, 37.96], [0.06, 4.22, 37.88], [0.05, 4.22, 35.45], [5.7, 5.99, 35.59], [5.69, 5.99, 32.95], [0.05, 4.22, 32.95], [0.05, 4.23, 30.43], [5.7, 6.01, 30.2], [5.73, 5.99, 27.79], [0.06, 4.25, 27.93], [5.69, 2.44, 37.96], [0.06, 0.68, 37.88], [0.05, 0.67, 35.45], [5.7, 2.45, 35.59], [5.69, 2.45, 32.95], [0.05, 0.67, 32.95], [0.05, 0.67, 30.43], [5.75, 2.44, 30.28], [5.69, 2.44, 27.86], [0.04, 0.62, 27.97], [5.69, 9.53, 37.96], [0.06, 7.77, 37.88], [0.05, 7.76, 35.45], [5.7, 9.54, 35.59], [5.69, 9.54, 32.95], [0.05, 7.76, 32.95], [0.05, 7.77, 30.43], [5.71, 9.53, 30.17], [5.64, 9.55, 27.72], [0.06, 7.71, 27.96]], "largest_force_eV_per_A": 0.065}, "notes_on_the_results": {"warnings": ["MgSc₂S₄'s bare levels, and so the dipole, are those of its partly filled plane, and may be far from a real surface's. So may the line-up, where the crystals hardly bond.", "The Fermi level has reached r²SCAN's own conduction band, whose carriers hold it back, so the barriers are less sure. The edges are read just behind the relaxed atoms.", "The joined cell has rearranged, moving an atom of Mg in MgSc₂S₄ by 1.8 Å, and another search could end elsewhere.", "Alone, the slab of MgSc₂S₄ has rearranged, moving an atom of Mg by 1.9 Å. Its bare levels are that slab's, and the work is measured against it.", "The method joins the film to the table's slab again only where under 0.5 J/m² of work is left, so this joined cell is the search's own, and may not be the lowest. A lower one would have a higher work, and could have another line-up and dipole.", "The comparison with measurements had each search's own bare slabs and joined cell, so it doesn't test a work that is found this way."]}, "run_times": ["structure search with the learned potential PET-MAD and D3 (130 atoms): 255 s on 16 vCPUs (AMD EPYC).", "r²SCAN+rVV10 potentials and edges of a bulk crystal in our DFT code (14 atoms): 10 s on 16 vCPUs (AMD EPYC).", "HSE06 band edges of a bulk crystal in our DFT code (14 atoms): 12 s on 16 vCPUs (AMD EPYC).", "r²SCAN+rVV10 relaxation of a slab in our DFT code, 2 runs (60 to 130 atoms): 420 to 2,669 s each on 16 vCPUs (Intel Xeon).", "r²SCAN+rVV10 single point of a slab in our DFT code, 2 runs (60 to 130 atoms): 220 to 1,664 s each on 16 vCPUs (AMD EPYC).", "r²SCAN+rVV10 relaxation of a slab in our DFT code (70 atoms): 32 s on 16 vCPUs (AMD EPYC).", "r²SCAN+rVV10 single point of a slab in our DFT code (70 atoms): 105 s on 16 vCPUs (AMD EPYC).", "r²SCAN+rVV10 single point of the table's slab in our DFT code (70 atoms): 58 s on 16 vCPUs (AMD EPYC).", "HSE06 band edges of MgSc₂S₄, at listed points and over the zone, in our DFT code (14 atoms): 20 s on 16 vCPUs (Intel Xeon)."]}